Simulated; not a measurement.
{"material": "Pbca ZnSb(001) on R-3m Sb₂Te₃(0001)", "family": "junctions of semiconductors and insulators", "design": {"substrate": "Sb2Te3", "film": "ZnSb", "fit": 1}, "method": "One abrupt interface between two stoichiometric slabs in vacuum, at 0 K, with the film strained to the substrate. Indices are on the axes of each space group's standard setting. Each crystal was relaxed beforehand in r²SCAN+rVV10 in VASP. The learned potential PET-MAD ranked its faces and endings, and with D3 chose the arrangement, and but for magnetic metals and some other magnets set the film's thinning and inner displacements and each slab's far face, which DFT holds as they are. r²SCAN+rVV10 in our DFT code (PAW, 480 eV, dipole correction) relaxed up to 6 Å on each side of the interface, and the same atoms of each slab alone, for up to three pairs of endings. The values are those of the pair with the highest work of separation less the cost of its two cuts, which is the potential's less what the bare slabs gain in DFT. Band edges are those of the unstrained bulk crystals in HSE06, plus any spin–orbit shift, lined up by the atoms' potentials in each slab's middle, and followed to the interface along any field there. The spin–orbit shifts of Sb₂Te₃ are HSE06's own, on that build. They're how far the whole zone's edges move, against the mean potential, when the coupling is turned on. The spin–orbit shifts of ZnSb are from r²SCAN in VASP.", "check_against_measurements": {"summary": "The valence offsets were compared with published measurements on 103 pairs, whatever face was measured, and the conduction offsets on 40, many of them derived from measured gaps. They were 0.91 and 0.93 eV off (root mean square). Half of the valence offsets were within 0.38 eV, but 19 missed by over 1 eV, and the worst by 3.9 eV. Sorted afterwards, those with a face that is said to be made neutral by a partly filled plane, or with a warning of a field, did no better than predicting no change, and those with a gap of over 6 eV were about 1.2 eV off. The work and the dipole are unchecked. About a fifth of the library was added after this comparison: most of its magnets, ordered alloys and semimetals, every crystal of over 24 atoms, and those with Pr, Nd or a noble gas.", "properties": {"valence offset": {"bar": "missed, with a mean error in a change of 0.92 eV, against a bar of 0.35 and 1.76 for predicting no change", "least_change_taken_as_resolved": "0.95 eV"}, "conduction offset": {"bar": "missed, with a mean error in a change of 0.70 eV, against a bar of 0.35 and 1.42 for predicting no change", "least_change_taken_as_resolved": "0.95 eV"}}}, "known_limit": "Our DFT code often warns that a k-mesh, which is shifted off Γ, lacks the crystal's symmetry. For 107 bulk crystals with that warning, the HSE06 gaps were within 0.1 eV of VASP's. Its effect on the slabs is untested.", "warnings": ["Nothing tests how far the two crystals would react in time, or whether this interface could be grown. Other faces, endings or oxygen contents can give very different values."], "caution": "Some of these results are doubtful; see the notes after them.", "substrate": {"formula": "Sb2Te3", "space_group": "R-3m", "lattice_lengths_A": [4.282, 4.282, 31.137], "face": "(0001)", "cells_in_the_ending": 1, "outer_planes_before_relaxing": "Te, Sb at 1.7 Å", "on_the_relaxed_bare_face": "each element's outermost atom lies at a depth of 0.0 Å for Te and 1.7 Å for Sb", "hse06_gap_eV": null, "r2scan_rvv10_gap_without_spin_orbit_coupling_eV": 0.32, "spin_orbit_coupling_included": true, "bare_ionisation_energy_eV": null, "bare_electron_affinity_eV": null}, "film": {"formula": "ZnSb", "space_group": "Pbca", "lattice_lengths_A": [6.194, 7.691, 8.097], "face": "(001)", "cells_in_the_ending": 1, "outer_planes_before_relaxing": "Zn₂Sb₂, Zn₂Sb₂ at 2.0 Å", "on_the_relaxed_bare_face": "each element's outermost atom lies at a depth of 0.0 Å for Sb and 0.9 Å for Zn", "note": "The lattice lengths are the unstrained crystal's, and the bare levels the strained film's.", "hse06_gap_eV": 0.57, "r2scan_rvv10_gap_without_spin_orbit_coupling_eV": 0.43, "spin_orbit_coupling_included": true, "bare_ionisation_energy_eV": 4.59, "bare_electron_affinity_eV": 4.02}, "fit": "2 cells of ZnSb(001) on 6 of Sb₂Te₃(0001), with [010] along [10-10], in 95.3 Å² and 186 atoms; the film is strained by +3.7% and −3.6% in the plane and −0.1% along its normal", "values": {"valence_offset_eV": null, "conduction_offset_eV": null, "work_of_separation_J_per_m2": 0.23, "shortest_distance_across_A": 2.8, "interface_dipole_eV": null, "alignment": null}, "standard_errors": {}, "definitions": {"valence_offset_eV": "The film's valence edge less the substrate's.", "conduction_offset_eV": "The film's conduction edge less the substrate's.", "work_of_separation_J_per_m2": "The energy to part the interface into two relaxed slabs, with the film still strained.", "shortest_distance_across_A": "The shortest distance between an atom of the substrate and one of the film.", "interface_dipole_eV": "How far joining raises the film's levels against the substrate's, from where a common vacuum level puts them."}, "search": ["the learned potential PET-MAD, with D3's dispersion, relaxed 32 placings, and has a work of separation of 0.33 J/m² for this one", "Sb₂Te₃ ends, before relaxing and in one cell of its face, in Te, Sb at 1.7 Å", "ZnSb ends, before relaxing and in one cell of its face, in Zn₂Sb₂, Zn₂Sb₂ at 2.0 Å"], "other_endings": [], "bonding": "shortest distance across 2.80 Å (Zn–Te, the film's atom first); contacts within 1.17 times their covalent radii and 0.7 Å of both atoms' shortest: Zn–Te 2.1 per nm² at 2.80 Å", "structure": {"cell_A": [[0.0, 7.417, 0.0], [-12.846, 0.0, 0.0], [0.0, 0.0, 67.2]], "symbols": "Te Sb Te Sb Te Te Sb Te Sb Te Te Sb Te Sb Te Te Sb Te Sb Te Te Sb Te Sb Te Te Sb Te Sb Te Te Sb Te Sb Te Te Sb Te Sb Te Te Sb Te Sb Te Te Sb Te Sb Te Te Sb Te Sb Te Te Sb Te Sb Te Te Sb Te Sb Te Te Sb Te Sb Te Te Sb Te Sb Te Te Sb Te Sb Te Te Sb Te Sb Te Te Sb Te Sb Te Zn Zn Sb Sb Sb Sb Zn Zn Zn Zn Sb Sb Sb Sb Zn Zn Zn Zn Sb Sb Sb Sb Zn Zn Zn Zn Sb Sb Sb Sb Zn Zn Zn Zn Sb Sb Sb Sb Zn Zn Zn Zn Sb Sb Sb Sb Zn Zn Zn Zn Sb Sb Sb Sb Zn Zn Zn Zn Sb Sb Sb Sb Zn Zn Zn Zn Sb Sb Sb Sb Zn Zn Zn Zn Sb Sb Sb Sb Zn Zn Zn Zn Sb Sb Sb Sb Zn Zn Zn Zn Sb Sb Sb Sb Zn Zn", "substrate_atoms": 90, "positions_from_the_learned_potential_A": [[-8.56, 0.0, 7.17], [-6.42, 1.24, 8.86], [-8.56, 2.47, 10.83], [-6.42, 3.71, 12.8], [-6.42, 1.24, 14.5], [-8.56, 2.47, 17.53], [-8.56, 0.0, 19.23], [-6.42, 1.24, 21.2], [-8.56, 2.47, 23.18], [-6.42, 3.71, 24.88], [-6.42, 1.24, 27.91], [-8.56, 2.47, 29.61], [-8.51, 0.02, 31.61], [-6.42, 1.16, 33.52], [-8.71, 2.48, 35.22], [-10.7, 3.71, 7.17], [-8.56, 4.95, 8.86], [-10.7, 6.18, 10.83], [-8.56, 7.42, 12.8], [-8.56, 4.94, 14.5], [-10.71, 6.18, 17.53], [-10.71, 3.71, 19.23], [-8.56, 4.94, 21.2], [-10.71, 6.18, 23.18], [-8.56, 7.42, 24.88], [-8.56, 4.94, 27.91], [-10.71, 6.18, 29.61], [-10.69, 3.7, 31.66], [-8.57, 4.87, 33.52], [-10.81, 6.21, 35.39], [-4.28, 0.0, 7.17], [-2.14, 1.24, 8.86], [-4.28, 2.47, 10.83], [-2.14, 3.71, 12.8], [-2.14, 1.24, 14.5], [-4.28, 2.47, 17.53], [-4.28, 0.0, 19.23], [-2.14, 1.24, 21.2], [-4.28, 2.47, 23.18], [-2.14, 3.71, 24.88], [-2.14, 1.24, 27.91], [-4.28, 2.47, 29.61], [-4.3, 7.41, 31.66], [-2.13, 1.26, 33.59], [-4.19, 2.5, 35.38], [-6.42, 3.71, 7.17], [-4.28, 4.95, 8.86], [-6.42, 6.18, 10.83], [-4.28, 7.42, 12.8], [-4.28, 4.94, 14.5], [-6.42, 6.18, 17.53], [-6.42, 3.71, 19.23], [-4.28, 4.94, 21.2], [-6.42, 6.18, 23.18], [-4.28, 7.42, 24.88], [-4.28, 4.94, 27.91], [-6.42, 6.18, 29.61], [-6.49, 3.73, 31.61], [-4.22, 4.92, 33.54], [-6.29, 6.19, 35.22], [-12.84, 0.0, 7.17], [-10.7, 1.24, 8.86], [-12.84, 2.47, 10.83], [-10.71, 3.71, 12.8], [-10.71, 1.24, 14.5], [-12.85, 2.47, 17.53], [-12.85, 0.0, 19.23], [-10.71, 1.24, 21.2], [-0.0, 2.47, 23.18], [-10.71, 3.71, 24.88], [-10.71, 1.24, 27.91], [-12.85, 2.47, 29.61], [-0.03, 7.38, 31.56], [-10.77, 1.22, 33.54], [-12.8, 2.45, 35.28], [-2.14, 3.71, 7.17], [-12.84, 4.95, 8.86], [-2.14, 6.18, 10.83], [-0.0, 7.42, 12.8], [-0.0, 4.94, 14.5], [-2.14, 6.18, 17.53], [-2.14, 3.71, 19.23], [-0.0, 4.94, 21.2], [-2.14, 6.18, 23.18], [-0.0, 7.42, 24.88], [-12.85, 4.94, 27.91], [-2.14, 6.18, 29.61], [-2.12, 3.67, 31.56], [-0.02, 4.96, 33.59], [-2.2, 6.15, 35.28], [-2.86, 6.02, 59.04], [-12.18, 2.31, 59.08], [-3.62, 3.77, 60.03], [-4.99, 0.05, 60.03], [-1.81, 2.63, 58.17], [-0.38, 6.34, 58.17], [-3.53, 0.71, 57.82], [-5.1, 4.4, 57.82], [-12.68, 0.37, 56.07], [-2.34, 4.09, 56.08], [-4.92, 2.65, 55.84], [-3.67, 6.36, 55.84], [-0.42, 3.89, 54.15], [-1.75, 0.18, 54.15], [-5.66, 6.22, 53.96], [-2.93, 2.52, 53.96], [-2.45, 6.22, 52.01], [-12.57, 2.52, 52.0], [-3.64, 3.89, 51.81], [-4.96, 0.19, 51.82], [-1.75, 2.66, 50.11], [-0.42, 6.37, 50.11], [-2.93, 0.32, 49.92], [-5.67, 4.04, 49.91], [-12.57, 0.33, 47.96], [-2.45, 4.04, 47.96], [-4.95, 2.66, 47.77], [-3.64, 6.37, 47.77], [-0.42, 3.89, 46.07], [-1.75, 0.18, 46.06], [-5.66, 6.22, 45.87], [-2.93, 2.52, 45.87], [-2.45, 6.22, 43.92], [-12.57, 2.52, 43.92], [-3.64, 3.89, 43.73], [-4.96, 0.19, 43.73], [-1.76, 2.65, 42.04], [-0.41, 6.35, 42.04], [-2.97, 0.32, 41.78], [-5.64, 4.07, 41.83], [-12.58, 0.42, 39.99], [-2.45, 4.13, 39.98], [-4.94, 2.64, 39.71], [-3.59, 6.43, 39.54], [-0.6, 4.03, 38.03], [-1.56, 0.32, 38.04], [-5.81, 6.15, 38.03], [-2.94, 2.54, 37.82], [-9.28, 6.02, 59.04], [-5.76, 2.31, 59.08], [-10.04, 3.77, 60.03], [-11.41, 0.05, 60.03], [-8.23, 2.63, 58.17], [-6.8, 6.34, 58.17], [-9.95, 0.71, 57.82], [-11.53, 4.4, 57.82], [-6.26, 0.37, 56.07], [-8.76, 4.09, 56.08], [-11.35, 2.65, 55.84], [-10.09, 6.36, 55.84], [-6.84, 3.89, 54.15], [-8.17, 0.18, 54.15], [-12.09, 6.22, 53.96], [-9.35, 2.52, 53.96], [-8.87, 6.22, 52.01], [-6.14, 2.52, 52.0], [-10.06, 3.89, 51.81], [-11.38, 0.19, 51.82], [-8.17, 2.66, 50.11], [-6.84, 6.37, 50.11], [-9.35, 0.32, 49.92], [-12.09, 4.04, 49.91], [-6.14, 0.33, 47.96], [-8.88, 4.04, 47.96], [-11.38, 2.66, 47.77], [-10.06, 6.37, 47.77], [-6.84, 3.89, 46.07], [-8.17, 0.18, 46.06], [-12.09, 6.22, 45.87], [-9.35, 2.52, 45.87], [-8.87, 6.22, 43.92], [-6.14, 2.52, 43.92], [-10.06, 3.89, 43.73], [-11.38, 0.19, 43.73], [-8.18, 2.67, 42.04], [-6.84, 6.38, 42.04], [-9.38, 0.35, 41.83], [-12.05, 4.03, 41.78], [-6.35, 0.44, 39.91], [-8.68, 4.14, 39.91], [-11.43, 2.72, 39.54], [-10.07, 6.35, 39.7], [-6.82, 3.77, 37.96], [-8.2, 0.07, 37.96], [-12.08, 6.26, 37.82], [-9.21, 2.44, 38.02]], "relaxed_positions_A": [[-8.56, 0.0, 7.17], [-6.42, 1.24, 8.86], [-8.56, 2.47, 10.83], [-6.42, 3.71, 12.8], [-6.42, 1.24, 14.5], [-8.56, 2.47, 17.53], [-8.56, 0.0, 19.23], [-6.42, 1.24, 21.2], [-8.56, 2.47, 23.18], [-6.42, 3.71, 24.88], [-6.42, 1.24, 27.91], [-8.56, 2.47, 29.61], [-8.51, -0.0, 31.57], [-6.45, 1.12, 33.49], [-8.67, 2.46, 35.2], [-10.7, 3.71, 7.17], [-8.56, 4.95, 8.86], [-10.7, 6.18, 10.83], [-8.56, 7.42, 12.8], [-8.56, 4.94, 14.5], [-10.71, 6.18, 17.53], [-10.71, 3.71, 19.23], [-8.56, 4.94, 21.2], [-10.71, 6.18, 23.18], [-8.56, 7.42, 24.88], [-8.56, 4.94, 27.91], [-10.71, 6.18, 29.61], [-10.7, 3.69, 31.63], [-8.54, 4.83, 33.49], [-10.82, 6.2, 35.42], [-4.28, 0.0, 7.17], [-2.14, 1.24, 8.86], [-4.28, 2.47, 10.83], [-2.14, 3.71, 12.8], [-2.14, 1.24, 14.5], [-4.28, 2.47, 17.53], [-4.28, 0.0, 19.23], [-2.14, 1.24, 21.2], [-4.28, 2.47, 23.18], [-2.14, 3.71, 24.88], [-2.14, 1.24, 27.91], [-4.28, 2.47, 29.61], [-4.28, 7.4, 31.63], [-2.13, 1.23, 33.65], [-4.18, 2.49, 35.42], [-6.42, 3.71, 7.17], [-4.28, 4.95, 8.86], [-6.42, 6.18, 10.83], [-4.28, 7.42, 12.8], [-4.28, 4.94, 14.5], [-6.42, 6.18, 17.53], [-6.42, 3.71, 19.23], [-4.28, 4.94, 21.2], [-6.42, 6.18, 23.18], [-4.28, 7.42, 24.88], [-4.28, 4.94, 27.91], [-6.42, 6.18, 29.61], [-6.48, 3.7, 31.58], [-4.22, 4.9, 33.55], [-6.32, 6.17, 35.2], [-12.84, 0.0, 7.17], [-10.7, 1.24, 8.86], [-12.84, 2.47, 10.83], [-10.71, 3.71, 12.8], [-10.71, 1.24, 14.5], [-12.85, 2.47, 17.53], [-12.85, 0.0, 19.23], [-10.71, 1.24, 21.2], [0.0, 2.47, 23.18], [-10.71, 3.71, 24.88], [-10.71, 1.24, 27.91], [-12.85, 2.47, 29.61], [-0.02, 7.37, 31.56], [-10.77, 1.2, 33.55], [-12.79, 2.41, 35.3], [-2.14, 3.71, 7.17], [-12.84, 4.95, 8.86], [-2.14, 6.18, 10.83], [0.0, 7.42, 12.8], [0.0, 4.94, 14.5], [-2.14, 6.18, 17.53], [-2.14, 3.71, 19.23], [0.0, 4.94, 21.2], [-2.14, 6.18, 23.18], [0.0, 7.42, 24.88], [-12.85, 4.94, 27.91], [-2.14, 6.18, 29.61], [-2.12, 3.67, 31.56], [-0.02, 4.94, 33.65], [-2.21, 6.12, 35.3], [-2.86, 6.09, 59.05], [-12.18, 2.38, 59.09], [-3.61, 3.84, 60.04], [-4.99, 0.13, 60.04], [-1.8, 2.7, 58.18], [-0.38, 6.41, 58.18], [-3.53, 0.79, 57.83], [-5.1, 4.48, 57.83], [-12.68, 0.44, 56.08], [-2.33, 4.16, 56.08], [-4.92, 2.72, 55.85], [-3.66, 6.43, 55.85], [-0.42, 3.97, 54.16], [-1.75, 0.26, 54.16], [-5.66, 6.3, 53.97], [-2.93, 2.59, 53.97], [-2.45, 6.3, 52.02], [-12.57, 2.59, 52.01], [-3.64, 3.97, 51.82], [-4.96, 0.26, 51.82], [-1.75, 2.73, 50.12], [-0.42, 6.45, 50.12], [-2.92, 0.4, 49.93], [-5.67, 4.11, 49.92], [-12.56, 0.4, 47.97], [-2.45, 4.11, 47.97], [-4.95, 2.73, 47.78], [-3.64, 6.44, 47.78], [-0.42, 3.97, 46.08], [-1.75, 0.26, 46.07], [-5.66, 6.3, 45.88], [-2.93, 2.59, 45.88], [-2.45, 6.3, 43.93], [-12.57, 2.59, 43.93], [-3.64, 3.97, 43.74], [-4.96, 0.26, 43.74], [-1.77, 2.67, 42.08], [-0.4, 6.38, 42.08], [-3.02, 0.38, 41.77], [-5.6, 4.12, 41.81], [-12.68, 0.48, 40.03], [-2.33, 4.19, 40.03], [-4.93, 2.66, 39.73], [-3.56, 6.44, 39.6], [-0.57, 4.05, 38.06], [-1.59, 0.35, 38.06], [-5.89, 6.14, 38.34], [-2.88, 2.59, 37.9], [-9.28, 6.09, 59.05], [-5.76, 2.38, 59.09], [-10.04, 3.84, 60.04], [-11.41, 0.13, 60.04], [-8.23, 2.7, 58.18], [-6.8, 6.41, 58.18], [-9.95, 0.79, 57.83], [-11.52, 4.48, 57.83], [-6.25, 0.44, 56.08], [-8.76, 4.16, 56.08], [-11.34, 2.72, 55.85], [-10.09, 6.43, 55.85], [-6.84, 3.97, 54.16], [-8.17, 0.26, 54.16], [-12.08, 6.3, 53.97], [-9.35, 2.59, 53.97], [-8.87, 6.3, 52.02], [-6.14, 2.59, 52.01], [-10.06, 3.97, 51.82], [-11.38, 0.26, 51.82], [-8.17, 2.73, 50.12], [-6.84, 6.45, 50.12], [-9.35, 0.4, 49.93], [-12.09, 4.11, 49.92], [-6.14, 0.4, 47.97], [-8.87, 4.11, 47.97], [-11.38, 2.73, 47.78], [-10.06, 6.44, 47.78], [-6.84, 3.97, 46.08], [-8.17, 0.26, 46.07], [-12.08, 6.3, 45.88], [-9.35, 2.59, 45.88], [-8.87, 6.3, 43.93], [-6.14, 2.59, 43.93], [-10.06, 3.97, 43.74], [-11.38, 0.26, 43.74], [-8.18, 2.71, 42.05], [-6.83, 6.42, 42.05], [-9.42, 0.4, 41.81], [-11.99, 4.1, 41.77], [-6.49, 0.58, 39.96], [-8.52, 4.29, 39.96], [-11.45, 2.73, 39.59], [-10.08, 6.37, 39.73], [-6.76, 3.77, 37.9], [-8.25, 0.06, 37.9], [-12.13, 6.29, 37.9], [-9.12, 2.43, 38.35]], "largest_force_eV_per_A": 0.038}, "notes_on_the_results": {"warnings": ["Over the whole zone, and with spin–orbit coupling, HSE06 leaves Sb₂Te₃ next to no gap, so it has no band edges to line up.", "The comparison with measurements had no search of the whole zone, and took every spin–orbit shift from r²SCAN, so it doesn't test how the edges of ZnSb are found here."], "why_null": "Values of hse06_gap_eV, bare_ionisation_energy_eV, bare_electron_affinity_eV, valence_offset_eV, conduction_offset_eV, alignment and interface_dipole_eV that aren't known to be sound are left out."}, "run_times": ["structure search with the learned potential PET-MAD and D3 (186 atoms): 282 s on 16 vCPUs (AMD EPYC).", "r²SCAN+rVV10 potentials and edges of a bulk crystal in our DFT code, 2 runs (5 to 16 atoms): 5 to 7 s each on 16 vCPUs (AMD EPYC).", "HSE06 band edges of a bulk crystal in our DFT code, 2 runs (5 to 16 atoms): 10 to 23 s each on 16 vCPUs (AMD EPYC).", "r²SCAN+rVV10 relaxation of a slab in our DFT code, 3 runs (90 to 186 atoms): 107 to 1,356 s each on 16 vCPUs (AMD EPYC, Intel Xeon).", "r²SCAN+rVV10 single point of a slab in our DFT code, 3 runs (90 to 186 atoms): 251 to 465 s each on 16 vCPUs (AMD EPYC, Intel Xeon).", "HSE06 band edges of Sb₂Te₃, at listed points and over the zone, in our DFT code (5 atoms): 10 s on 16 vCPUs (AMD EPYC).", "HSE06 band edges of Sb₂Te₃ over the zone, without and with spin–orbit coupling, each started from r²SCAN, in our DFT code (5 atoms): 398 s on 16 vCPUs (Intel Xeon).", "HSE06 band edges of ZnSb, at listed points and over the zone, in our DFT code (16 atoms): 21 s on 16 vCPUs (AMD EPYC)."]}